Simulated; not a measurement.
{"formula": "Fr2BeSe2", "space_group": "C2/m", "property": "orbital make-up of the electronic states", "method": {"name": "r²SCAN+rVV10, with Löwdin's projections of the states", "program": "our DFT code", "known_error": "In our tests on 61 crystals, our DFT code and VASP agreed within 0.05 eV on a centre and 1 point on a share nine times in ten, but another choice of orbitals often changes a share by 10 to 60% of itself, and typically moves a centre by 0.1 eV, or by 0.3 for an early metal's d and 0.7 for a metal's p."}, "notes": ["Our DFT code projects the states on free atoms' orbitals, made orthogonal by Löwdin's method, and our own script averages over energy, so counts and shares are approximate.", "A shell's centre is the mean energy of the middle 80% of its filled states, over all its element's atoms, and its marks are the means around their 10% and 90% points. Its count includes its share of the bonds, so a formally empty shell has one too.", "Energies are from the valence-band top, and states are counted down to −17 eV. A shell may have gaps between its marks, so its centre is a mean and needn't be a level. Weight in a distant band can pull a mark far out, and the centre too.", "The shares of the highest filled and the lowest empty state are means over any states that are degenerate with them. Those within 0.3 eV can differ, since a flatter band nearby can outweigh that state.", "These states are calculated without spin–orbit coupling, which would split Se 4p.", "The remaining notes are on the crystal's structure and ground state.", "Nearly all the compounds of Fr from which the hull is built are copies of like elements' compounds, so a missing competing phase is likelier than usual.", "The gap in r²SCAN+rVV10 is typically 20 to 30% too narrow, by our tests."], "caution": "Some of these results are doubtful; see the notes after them.", "structure": {"cell": {"a": 14.245, "b": 7.281, "c": 10.77, "beta": 135.21}, "sites": [["Fr", "4i", 0.0836, 0, 0.4055], ["Fr", "4i", 0.2531, 0, 0.1636], ["Be", "4i", 0.4653, 0, 0.8506], ["Se", "4i", 0.3313, 0, 0.8857], ["Se", "4i", 0.4138, 0, 0.6141]], "relaxed_in": "r²SCAN+rVV10", "starting_structure": "a guess, made by putting other elements into another crystal's structure, with its cell estimated from like compounds, by learned potentials and a fit to DFT's volumes"}, "values": {"filled_shells": {"Se 4p": {"electrons_per_atom": 4.9, "centre_eV": -1.26, "lower_mark_eV": -3.3, "upper_mark_eV": -0.2}}, "shares_within_0.3_eV_of_the_valence_band_top_percent": {"Se 4p": 93, "the rest": 7}, "shares_within_0.3_eV_of_the_conduction_band_bottom_percent": {"Se 4p": 3, "the rest": 97}, "shares_of_the_highest_filled_state_percent": {"Se 4p": 94, "the rest": 6}, "shares_of_the_lowest_empty_state_percent": {"the rest": 100}}, "ground_state": {"method": "r²SCAN+rVV10", "program": "our DFT code", "energy_above_hull_meV_per_atom": 0, "magnetic_order": "none"}, "notes_on_the_results": {"notes": ["The rest of the states lies in shells that aren't named, such as most elements' outer s, or in no orbital, as between the atoms. At the conduction-band bottom it is so large that the named shells are a poor description. Most metals' empty p shells aren't projected on, so their neighbours' counts and shares take in part of that weight."]}, "run_times": {"this_property": ["Our DFT code, r²SCAN+rVV10 single point with density of states (10 atoms, 5×5×5 k-mesh, 10×10×10 k-mesh for the density of states): 84 s on 16 vCPUs (Intel Xeon)."]}}